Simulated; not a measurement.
{"series": "Thermal ALD from Mo((CH3)3CN)2(N(CH3)2)2 and SiCl4 and then H2", "what_changes": "the film or its face", "about": "These values are gathered from the members' own records, and the series may have further members that aren't given here. A pair of members is compared in the methods that have both. The methods disagree on it if two put it in opposite orders, each by more than any stated margin, and it's otherwise too close to tell if one is within that margin. Signs are counted likewise. A percentage is null where the mean size is within the margin. Agreement between methods doesn't show that they're right.", "quantities": [{"quantity": "the lowest temperature at which the precursor by itself goes on depositing its metal, or a carbide, nitride, oxide or phosphide of it, in K", "methods_and_checks": ["Our own mean-field simulations of thermal ALD on one face of the film, every 25 °C from 50 to 650 °C, with rate constants from plane-wave DFT: rev-vdW-DF2's structures and vibrations, and each functional's single points. Doses are 10 Pa of the precursor for 2 s and 100 Pa of each co-reactant for 10 s. optB88-vdW is close kin to rev-vdW-DF2, and RPBE has no dispersion, which can give a molecule a false barrier to landing. The model has only the film's own surface and buries free carbon only where a quantity says so, so it can miss the decomposition that ends a real window. It assumes that by-products never return, so that an uphill cycle can run, that a dose of Si or B limits itself, and that just one layer of a compound film can react in a cycle, and mixes freely. It also assumes that H and a co-reactant's own species don't crowd the precursor's, though in DFT's layers they do. Many windows rest on that, so a note gives rev-vdW-DF2's value with shared crowding where it differs. Each cycle has its own list of steps, whose choice can change a carbon-bearing precursor's growth hundreds of times, and decide whether there is any. A full layer can jam, since a step's products need their whole size in it, which can give a false lack of growth. Growth can be very sensitive to those sizes: making one residue 7% smaller cut one cycle's a hundredfold, and giving fragments that differ only in H their own sizes, in place of one, moved some onsets by over 200 K, in several functionals alike. Growth counts as the film's where it's near its composition, the precursor doesn't go on depositing with its residues, and no one foreign solid stays favoured, with over one atom a nm² of its foreign elements on the face, through all the doses (in unlimited growth, the precursor's) of the last cycle, or of most of the last ones where they swing. One usually is after some dose, so a real film may be impure. Growth doesn't count as self-limited where a longer dose of the precursor, or of a co-reactant with Al or Zn, was found to raise the deposit steeply, to several layers. All four functionals put every checked deposition from a halide, a carbonyl or RuO4 too far uphill, by about half of its enthalpy's mean size, so a lack of growth, or etching, may be false even where they agree. This model missed our pass mark against published processes (70% of each outcome right, and temperatures within 50 K, better than guessing their median and 75% in order). So did an earlier version, whose cases guided its changes. It ran at its own doses, on flat faces, and is fitted to no case, but wasn't built blind to any. Growth counted, self-limited or not, at any temperature that the paper tried, unless one foreign solid stayed favoured. The figures are rev-vdW-DF2's. Its new cases are too few for a pass. Of 6 processes that grew the metal, it grew it in 3, but all of those are just old cases with one more dose. In 6 that grew an oxide or a nitride, it grew no metal, but nothing else either. For 7 precursors, its temperatures of decomposition were a mean 219 K from the published ones (42% of the absolute temperature; +162 K with its sign), or 120 K (23%; +40 K) if their carbon can become graphite, against 85 K for guessing their median. Many of the published ones are only upper bounds, and one is disputed. On the old cases, which are no test of the changes, it grew the metal in 19 of the 24 that did (RPBE in 4, and rev-vdW-DF2 in 2 if every adsorbate crowds every other), and wrongly in 3 of the 11 that didn't. It was off by 78 K (16%; +58 K) in 18 lowest reported temperatures of growth, against 47 K for guessing, and by 267 K (50%; +255 K) in 8 of decomposition, or 126 K (24%; +37 K) with graphite, against 86 K. Temperatures outside 50 to 650 °C count as those ends, and without graphite 9 of the 15 precursors didn't decompose below 650 °C. Most of the processes that grew the metal burn the ligands of Ru, Rh or Ir, and none confirms the model's growth from a chloride, or of a silicide or an aluminide. The model also missed our pass mark on published processes for Co, Cu, Ni, Pt, W and four nitrides, with no silicide or aluminide among them. They were listed beforehand, but the model was then changed after runs on closely related cycles, and a few weren't calculated. In rev-vdW-DF2 it grew the metal in 13 of 15 that did (7 if every adsorbate crowds every other, and 4 in RPBE), though two of those were only a Cu precursor's own decomposition. The count stayed at 13 until more of nitrogen's steps were added, which made it 14, but that came after these results had been seen, so the gain is no test. It grew the metal in just 2 of 12 more that had been set aside as poorer tests. It grew a conducting nitride in 2 of 10 that did, and only from 450 °C. Of 28 that gave an oxide, another nitride or nothing, it wrongly grew the conductor in 11 (4 with that crowding), and nothing in 14. With O₂ or O₃ as the only co-reactant, all 12 processes of Co, Cu, Ni and W really gave oxides, but it gave the metal in 7. It was off by a mean 122 K (23% of the absolute temperature; +89 K with its sign) in 11 lowest reported temperatures of growth, most of all on the nitrides, against 79 K for guessing their median. In 11 temperatures of decomposition, many only bounds and none on Cu or Ni, it was off by 264 K (51%; +264 K), or 135 K (26%; +84 K) with graphite, against 66 K. Those figures count as 650 °C the 2 that didn't grow below that, and the 7 that didn't decompose (1 with graphite)."], "members": [{"member": "Mo₃Si(110)", "note": "No temperature can be given in RPBE. With shared crowding, 523 K. Any metal from the precursor by itself grows at this compound face's rates, though it would soon cover the face, so such growth may be false. The precursor's carbon has no sink in the model's main runs, so any that stays shuts the face, and limits the growth by assumption. A lack of deposition by the precursor alone, or a window's upper end, is therefore no sign that it's stable. In the other limit, if its carbon can also become graphite with no barrier, which may be too easy, the precursor alone first goes on depositing at 250 °C in rev-vdW-DF2. Only bare C atoms and chains become graphite, so any other fragments can jam the face, and delay that by over 100 K. Near or below the simulated amounts of N*, DFT's layers rebuild the face or react, so their saturation is unsure, and a real face may go on reacting.", "rev-vdW-DF2": 548.0, "optB88-vdW": 573.0}, {"member": "Mo₅Si₃(110)", "note": "No temperature can be given in RPBE. Any metal from the precursor by itself grows at this compound face's rates, though it would soon cover the face, so such growth may be false. The precursor's carbon has no sink in the model's main runs, so any that stays shuts the face, and limits the growth by assumption. A lack of deposition by the precursor alone, or a window's upper end, is therefore no sign that it's stable. In the other limit, if its carbon can also become graphite with no barrier, which may be too easy, the precursor alone first goes on depositing at 475 °C in rev-vdW-DF2. Only bare C atoms and chains become graphite, so any other fragments can jam the face, and delay that by over 100 K. Near or below the simulated amounts of N*, DFT's layers rebuild the face or react, so their saturation is unsure, and a real face may go on reacting.", "rev-vdW-DF2": 748.0, "optB88-vdW": 798.0}, {"member": "hexagonal MoSi₂(10-11)", "note": "No temperature can be given in RPBE. Any metal from the precursor by itself grows at this compound face's rates, though it would soon cover the face, so such growth may be false. The precursor's carbon has no sink in the model's main runs, so any that stays shuts the face, and limits the growth by assumption. A lack of deposition by the precursor alone, or a window's upper end, is therefore no sign that it's stable. In the other limit, if its carbon can also become graphite with no barrier, which may be too easy, the precursor alone first goes on depositing at 550 °C in rev-vdW-DF2. Only bare C atoms and chains become graphite, so any other fragments can jam the face, and delay that by over 100 K. Near or below the simulated amounts of N*, DFT's layers rebuild the face or react, so their saturation is unsure, and a real face may go on reacting.", "r²SCAN+rVV10": 923.0}, {"member": "tetragonal MoSi₂(110)", "note": "No temperature can be given in rev-vdW-DF2, r²SCAN+rVV10 and RPBE. With shared crowding, 923 K. Any metal from the precursor by itself grows at this compound face's rates, though it would soon cover the face, so such growth may be false. The precursor's carbon has no sink in the model's main runs, so any that stays shuts the face, and limits the growth by assumption. A lack of deposition by the precursor alone, or a window's upper end, is therefore no sign that it's stable. In the other limit, if its carbon can also become graphite with no barrier, which may be too easy, the precursor alone first goes on depositing at 400 °C in rev-vdW-DF2. Only bare C atoms and chains become graphite, so any other fragments can jam the face, and delay that by over 100 K. Near or below the simulated amounts of N*, DFT's layers rebuild the face or react, so their saturation is unsure, and a real face may go on reacting.", "optB88-vdW": 898.0}, {"member": "tetragonal MoSi₂(112)", "note": "No temperature can be given in RPBE. With shared crowding, 573 K. Any metal from the precursor by itself grows at this compound face's rates, though it would soon cover the face, so such growth may be false. The precursor's carbon has no sink in the model's main runs, so any that stays shuts the face, and limits the growth by assumption. A lack of deposition by the precursor alone, or a window's upper end, is therefore no sign that it's stable. In the other limit, if its carbon can also become graphite with no barrier, which may be too easy, the precursor alone first goes on depositing at 500 °C in rev-vdW-DF2. Only bare C atoms and chains become graphite, so any other fragments can jam the face, and delay that by over 100 K. Near or below the simulated amounts of N*, DFT's layers rebuild the face or react, so their saturation is unsure, and a real face may go on reacting.", "rev-vdW-DF2": 773.0, "r²SCAN+rVV10": 523.0, "optB88-vdW": 798.0}]}, {"quantity": "the lowest temperature at which one dose of the precursor by itself leaves a C atom a nm² in broken ligands, in K", "methods_and_checks": ["Our own mean-field simulations of thermal ALD on one face of the film, every 25 °C from 50 to 650 °C, with rate constants from plane-wave DFT: rev-vdW-DF2's structures and vibrations, and each functional's single points. Doses are 10 Pa of the precursor for 2 s and 100 Pa of each co-reactant for 10 s. optB88-vdW is close kin to rev-vdW-DF2, and RPBE has no dispersion, which can give a molecule a false barrier to landing. The model has only the film's own surface and buries free carbon only where a quantity says so, so it can miss the decomposition that ends a real window. It assumes that by-products never return, so that an uphill cycle can run, that a dose of Si or B limits itself, and that just one layer of a compound film can react in a cycle, and mixes freely. It also assumes that H and a co-reactant's own species don't crowd the precursor's, though in DFT's layers they do. Many windows rest on that, so a note gives rev-vdW-DF2's value with shared crowding where it differs. Each cycle has its own list of steps, whose choice can change a carbon-bearing precursor's growth hundreds of times, and decide whether there is any. A full layer can jam, since a step's products need their whole size in it, which can give a false lack of growth. Growth can be very sensitive to those sizes: making one residue 7% smaller cut one cycle's a hundredfold, and giving fragments that differ only in H their own sizes, in place of one, moved some onsets by over 200 K, in several functionals alike. Growth counts as the film's where it's near its composition, the precursor doesn't go on depositing with its residues, and no one foreign solid stays favoured, with over one atom a nm² of its foreign elements on the face, through all the doses (in unlimited growth, the precursor's) of the last cycle, or of most of the last ones where they swing. One usually is after some dose, so a real film may be impure. Growth doesn't count as self-limited where a longer dose of the precursor, or of a co-reactant with Al or Zn, was found to raise the deposit steeply, to several layers. All four functionals put every checked deposition from a halide, a carbonyl or RuO4 too far uphill, by about half of its enthalpy's mean size, so a lack of growth, or etching, may be false even where they agree. This model missed our pass mark against published processes (70% of each outcome right, and temperatures within 50 K, better than guessing their median and 75% in order). So did an earlier version, whose cases guided its changes. It ran at its own doses, on flat faces, and is fitted to no case, but wasn't built blind to any. Growth counted, self-limited or not, at any temperature that the paper tried, unless one foreign solid stayed favoured. The figures are rev-vdW-DF2's. Its new cases are too few for a pass. Of 6 processes that grew the metal, it grew it in 3, but all of those are just old cases with one more dose. In 6 that grew an oxide or a nitride, it grew no metal, but nothing else either. For 7 precursors, its temperatures of decomposition were a mean 219 K from the published ones (42% of the absolute temperature; +162 K with its sign), or 120 K (23%; +40 K) if their carbon can become graphite, against 85 K for guessing their median. Many of the published ones are only upper bounds, and one is disputed. On the old cases, which are no test of the changes, it grew the metal in 19 of the 24 that did (RPBE in 4, and rev-vdW-DF2 in 2 if every adsorbate crowds every other), and wrongly in 3 of the 11 that didn't. It was off by 78 K (16%; +58 K) in 18 lowest reported temperatures of growth, against 47 K for guessing, and by 267 K (50%; +255 K) in 8 of decomposition, or 126 K (24%; +37 K) with graphite, against 86 K. Temperatures outside 50 to 650 °C count as those ends, and without graphite 9 of the 15 precursors didn't decompose below 650 °C. Most of the processes that grew the metal burn the ligands of Ru, Rh or Ir, and none confirms the model's growth from a chloride, or of a silicide or an aluminide. The model also missed our pass mark on published processes for Co, Cu, Ni, Pt, W and four nitrides, with no silicide or aluminide among them. They were listed beforehand, but the model was then changed after runs on closely related cycles, and a few weren't calculated. In rev-vdW-DF2 it grew the metal in 13 of 15 that did (7 if every adsorbate crowds every other, and 4 in RPBE), though two of those were only a Cu precursor's own decomposition. The count stayed at 13 until more of nitrogen's steps were added, which made it 14, but that came after these results had been seen, so the gain is no test. It grew the metal in just 2 of 12 more that had been set aside as poorer tests. It grew a conducting nitride in 2 of 10 that did, and only from 450 °C. Of 28 that gave an oxide, another nitride or nothing, it wrongly grew the conductor in 11 (4 with that crowding), and nothing in 14. With O₂ or O₃ as the only co-reactant, all 12 processes of Co, Cu, Ni and W really gave oxides, but it gave the metal in 7. It was off by a mean 122 K (23% of the absolute temperature; +89 K with its sign) in 11 lowest reported temperatures of growth, most of all on the nitrides, against 79 K for guessing their median. In 11 temperatures of decomposition, many only bounds and none on Cu or Ni, it was off by 264 K (51%; +264 K), or 135 K (26%; +84 K) with graphite, against 66 K. Those figures count as 650 °C the 2 that didn't grow below that, and the 7 that didn't decompose (1 with graphite)."], "members": [{"member": "Mo₃Si(110)", "note": "None up to 923 K in RPBE. Perhaps lower in rev-vdW-DF2. Any metal from the precursor by itself grows at this compound face's rates, though it would soon cover the face, so such growth may be false. The precursor's carbon has no sink in the model's main runs, so any that stays shuts the face, and limits the growth by assumption. A lack of deposition by the precursor alone, or a window's upper end, is therefore no sign that it's stable. In the other limit, if its carbon can also become graphite with no barrier, which may be too easy, the precursor alone first goes on depositing at 250 °C in rev-vdW-DF2. Only bare C atoms and chains become graphite, so any other fragments can jam the face, and delay that by over 100 K. Near or below the simulated amounts of N*, DFT's layers rebuild the face or react, so their saturation is unsure, and a real face may go on reacting.", "rev-vdW-DF2": 323.0, "r²SCAN+rVV10": 348.0, "optB88-vdW": 348.0}, {"member": "Mo₅Si₃(110)", "note": "None up to 923 K in RPBE. Perhaps lower in rev-vdW-DF2, r²SCAN+rVV10 and optB88-vdW. Any metal from the precursor by itself grows at this compound face's rates, though it would soon cover the face, so such growth may be false. The precursor's carbon has no sink in the model's main runs, so any that stays shuts the face, and limits the growth by assumption. A lack of deposition by the precursor alone, or a window's upper end, is therefore no sign that it's stable. In the other limit, if its carbon can also become graphite with no barrier, which may be too easy, the precursor alone first goes on depositing at 475 °C in rev-vdW-DF2. Only bare C atoms and chains become graphite, so any other fragments can jam the face, and delay that by over 100 K. Near or below the simulated amounts of N*, DFT's layers rebuild the face or react, so their saturation is unsure, and a real face may go on reacting.", "rev-vdW-DF2": 323.0, "r²SCAN+rVV10": 323.0, "optB88-vdW": 323.0}, {"member": "hexagonal MoSi₂(10-11)", "note": "None up to 923 K in RPBE. Perhaps lower in rev-vdW-DF2, r²SCAN+rVV10 and optB88-vdW. Any metal from the precursor by itself grows at this compound face's rates, though it would soon cover the face, so such growth may be false. The precursor's carbon has no sink in the model's main runs, so any that stays shuts the face, and limits the growth by assumption. A lack of deposition by the precursor alone, or a window's upper end, is therefore no sign that it's stable. In the other limit, if its carbon can also become graphite with no barrier, which may be too easy, the precursor alone first goes on depositing at 550 °C in rev-vdW-DF2. Only bare C atoms and chains become graphite, so any other fragments can jam the face, and delay that by over 100 K. Near or below the simulated amounts of N*, DFT's layers rebuild the face or react, so their saturation is unsure, and a real face may go on reacting.", "rev-vdW-DF2": 323.0, "r²SCAN+rVV10": 323.0, "optB88-vdW": 323.0}, {"member": "tetragonal MoSi₂(110)", "note": "None up to 923 K in RPBE. Perhaps lower in rev-vdW-DF2, r²SCAN+rVV10 and optB88-vdW. Any metal from the precursor by itself grows at this compound face's rates, though it would soon cover the face, so such growth may be false. The precursor's carbon has no sink in the model's main runs, so any that stays shuts the face, and limits the growth by assumption. A lack of deposition by the precursor alone, or a window's upper end, is therefore no sign that it's stable. In the other limit, if its carbon can also become graphite with no barrier, which may be too easy, the precursor alone first goes on depositing at 400 °C in rev-vdW-DF2. Only bare C atoms and chains become graphite, so any other fragments can jam the face, and delay that by over 100 K. Near or below the simulated amounts of N*, DFT's layers rebuild the face or react, so their saturation is unsure, and a real face may go on reacting.", "rev-vdW-DF2": 323.0, "r²SCAN+rVV10": 323.0, "optB88-vdW": 323.0}, {"member": "tetragonal MoSi₂(112)", "note": "None up to 923 K in rev-vdW-DF2, r²SCAN+rVV10, optB88-vdW and RPBE. Any metal from the precursor by itself grows at this compound face's rates, though it would soon cover the face, so such growth may be false. The precursor's carbon has no sink in the model's main runs, so any that stays shuts the face, and limits the growth by assumption. A lack of deposition by the precursor alone, or a window's upper end, is therefore no sign that it's stable. In the other limit, if its carbon can also become graphite with no barrier, which may be too easy, the precursor alone first goes on depositing at 500 °C in rev-vdW-DF2. Only bare C atoms and chains become graphite, so any other fragments can jam the face, and delay that by over 100 K. Near or below the simulated amounts of N*, DFT's layers rebuild the face or react, so their saturation is unsure, and a real face may go on reacting."}], "agreement": {"margin": 25.0, "all methods": {"on_each_member's_sign": {"agree": 4, "disagree": 0}, "on_each_pair's_order": {"agree": 0, "disagree": 0, "too_close_to_tell": 6}}, "r²SCAN+rVV10 against rev-vdW-DF2": {"on_each_member's_sign": {"agree": 4, "disagree": 0}, "on_each_pair's_order": {"agree": 0, "disagree": 0, "too_close_to_tell": 6}, "mean_difference": 6.25, "mean_absolute_difference_as_percent_of_the_mean_size": 1.9, "mean_absolute_difference_in_changes_between_members_as_percent_of_their_mean_size": null}, "optB88-vdW against rev-vdW-DF2": {"on_each_member's_sign": {"agree": 4, "disagree": 0}, "on_each_pair's_order": {"agree": 0, "disagree": 0, "too_close_to_tell": 6}, "mean_difference": 6.25, "mean_absolute_difference_as_percent_of_the_mean_size": 1.9, "mean_absolute_difference_in_changes_between_members_as_percent_of_their_mean_size": null}}}, {"quantity": "the lowest temperature at which the precursor by itself goes on depositing if its carbon can also become graphite with no barrier, in K", "methods_and_checks": ["Our own mean-field simulations of thermal ALD on one face of the film, every 25 °C from 50 to 650 °C, with rate constants from plane-wave DFT: rev-vdW-DF2's structures and vibrations, and each functional's single points. Doses are 10 Pa of the precursor for 2 s and 100 Pa of each co-reactant for 10 s. optB88-vdW is close kin to rev-vdW-DF2, and RPBE has no dispersion, which can give a molecule a false barrier to landing. The model has only the film's own surface and buries free carbon only where a quantity says so, so it can miss the decomposition that ends a real window. It assumes that by-products never return, so that an uphill cycle can run, that a dose of Si or B limits itself, and that just one layer of a compound film can react in a cycle, and mixes freely. It also assumes that H and a co-reactant's own species don't crowd the precursor's, though in DFT's layers they do. Many windows rest on that, so a note gives rev-vdW-DF2's value with shared crowding where it differs. Each cycle has its own list of steps, whose choice can change a carbon-bearing precursor's growth hundreds of times, and decide whether there is any. A full layer can jam, since a step's products need their whole size in it, which can give a false lack of growth. Growth can be very sensitive to those sizes: making one residue 7% smaller cut one cycle's a hundredfold, and giving fragments that differ only in H their own sizes, in place of one, moved some onsets by over 200 K, in several functionals alike. Growth counts as the film's where it's near its composition, the precursor doesn't go on depositing with its residues, and no one foreign solid stays favoured, with over one atom a nm² of its foreign elements on the face, through all the doses (in unlimited growth, the precursor's) of the last cycle, or of most of the last ones where they swing. One usually is after some dose, so a real film may be impure. Growth doesn't count as self-limited where a longer dose of the precursor, or of a co-reactant with Al or Zn, was found to raise the deposit steeply, to several layers. All four functionals put every checked deposition from a halide, a carbonyl or RuO4 too far uphill, by about half of its enthalpy's mean size, so a lack of growth, or etching, may be false even where they agree. This model missed our pass mark against published processes (70% of each outcome right, and temperatures within 50 K, better than guessing their median and 75% in order). So did an earlier version, whose cases guided its changes. It ran at its own doses, on flat faces, and is fitted to no case, but wasn't built blind to any. Growth counted, self-limited or not, at any temperature that the paper tried, unless one foreign solid stayed favoured. The figures are rev-vdW-DF2's. Its new cases are too few for a pass. Of 6 processes that grew the metal, it grew it in 3, but all of those are just old cases with one more dose. In 6 that grew an oxide or a nitride, it grew no metal, but nothing else either. For 7 precursors, its temperatures of decomposition were a mean 219 K from the published ones (42% of the absolute temperature; +162 K with its sign), or 120 K (23%; +40 K) if their carbon can become graphite, against 85 K for guessing their median. Many of the published ones are only upper bounds, and one is disputed. On the old cases, which are no test of the changes, it grew the metal in 19 of the 24 that did (RPBE in 4, and rev-vdW-DF2 in 2 if every adsorbate crowds every other), and wrongly in 3 of the 11 that didn't. It was off by 78 K (16%; +58 K) in 18 lowest reported temperatures of growth, against 47 K for guessing, and by 267 K (50%; +255 K) in 8 of decomposition, or 126 K (24%; +37 K) with graphite, against 86 K. Temperatures outside 50 to 650 °C count as those ends, and without graphite 9 of the 15 precursors didn't decompose below 650 °C. Most of the processes that grew the metal burn the ligands of Ru, Rh or Ir, and none confirms the model's growth from a chloride, or of a silicide or an aluminide. The model also missed our pass mark on published processes for Co, Cu, Ni, Pt, W and four nitrides, with no silicide or aluminide among them. They were listed beforehand, but the model was then changed after runs on closely related cycles, and a few weren't calculated. In rev-vdW-DF2 it grew the metal in 13 of 15 that did (7 if every adsorbate crowds every other, and 4 in RPBE), though two of those were only a Cu precursor's own decomposition. The count stayed at 13 until more of nitrogen's steps were added, which made it 14, but that came after these results had been seen, so the gain is no test. It grew the metal in just 2 of 12 more that had been set aside as poorer tests. It grew a conducting nitride in 2 of 10 that did, and only from 450 °C. Of 28 that gave an oxide, another nitride or nothing, it wrongly grew the conductor in 11 (4 with that crowding), and nothing in 14. With O₂ or O₃ as the only co-reactant, all 12 processes of Co, Cu, Ni and W really gave oxides, but it gave the metal in 7. It was off by a mean 122 K (23% of the absolute temperature; +89 K with its sign) in 11 lowest reported temperatures of growth, most of all on the nitrides, against 79 K for guessing their median. In 11 temperatures of decomposition, many only bounds and none on Cu or Ni, it was off by 264 K (51%; +264 K), or 135 K (26%; +84 K) with graphite, against 66 K. Those figures count as 650 °C the 2 that didn't grow below that, and the 7 that didn't decompose (1 with graphite)."], "members": [{"member": "Mo₃Si(110)", "note": "No temperature can be given in RPBE. Any metal from the precursor by itself grows at this compound face's rates, though it would soon cover the face, so such growth may be false. The precursor's carbon has no sink in the model's main runs, so any that stays shuts the face, and limits the growth by assumption. A lack of deposition by the precursor alone, or a window's upper end, is therefore no sign that it's stable. In the other limit, if its carbon can also become graphite with no barrier, which may be too easy, the precursor alone first goes on depositing at 250 °C in rev-vdW-DF2. Only bare C atoms and chains become graphite, so any other fragments can jam the face, and delay that by over 100 K. Near or below the simulated amounts of N*, DFT's layers rebuild the face or react, so their saturation is unsure, and a real face may go on reacting.", "rev-vdW-DF2": 523.0, "optB88-vdW": 573.0}, {"member": "Mo₅Si₃(110)", "note": "No temperature can be given in RPBE. Any metal from the precursor by itself grows at this compound face's rates, though it would soon cover the face, so such growth may be false. The precursor's carbon has no sink in the model's main runs, so any that stays shuts the face, and limits the growth by assumption. A lack of deposition by the precursor alone, or a window's upper end, is therefore no sign that it's stable. In the other limit, if its carbon can also become graphite with no barrier, which may be too easy, the precursor alone first goes on depositing at 475 °C in rev-vdW-DF2. Only bare C atoms and chains become graphite, so any other fragments can jam the face, and delay that by over 100 K. Near or below the simulated amounts of N*, DFT's layers rebuild the face or react, so their saturation is unsure, and a real face may go on reacting.", "rev-vdW-DF2": 748.0, "optB88-vdW": 798.0}, {"member": "hexagonal MoSi₂(10-11)", "note": "No temperature can be given in RPBE. Any metal from the precursor by itself grows at this compound face's rates, though it would soon cover the face, so such growth may be false. The precursor's carbon has no sink in the model's main runs, so any that stays shuts the face, and limits the growth by assumption. A lack of deposition by the precursor alone, or a window's upper end, is therefore no sign that it's stable. In the other limit, if its carbon can also become graphite with no barrier, which may be too easy, the precursor alone first goes on depositing at 550 °C in rev-vdW-DF2. Only bare C atoms and chains become graphite, so any other fragments can jam the face, and delay that by over 100 K. Near or below the simulated amounts of N*, DFT's layers rebuild the face or react, so their saturation is unsure, and a real face may go on reacting.", "r²SCAN+rVV10": 923.0}, {"member": "tetragonal MoSi₂(110)", "note": "No temperature can be given in RPBE. Any metal from the precursor by itself grows at this compound face's rates, though it would soon cover the face, so such growth may be false. The precursor's carbon has no sink in the model's main runs, so any that stays shuts the face, and limits the growth by assumption. A lack of deposition by the precursor alone, or a window's upper end, is therefore no sign that it's stable. In the other limit, if its carbon can also become graphite with no barrier, which may be too easy, the precursor alone first goes on depositing at 400 °C in rev-vdW-DF2. Only bare C atoms and chains become graphite, so any other fragments can jam the face, and delay that by over 100 K. Near or below the simulated amounts of N*, DFT's layers rebuild the face or react, so their saturation is unsure, and a real face may go on reacting.", "rev-vdW-DF2": 673.0, "r²SCAN+rVV10": 873.0, "optB88-vdW": 673.0}, {"member": "tetragonal MoSi₂(112)", "note": "No temperature can be given in RPBE. With shared crowding, 573 K. Any metal from the precursor by itself grows at this compound face's rates, though it would soon cover the face, so such growth may be false. The precursor's carbon has no sink in the model's main runs, so any that stays shuts the face, and limits the growth by assumption. A lack of deposition by the precursor alone, or a window's upper end, is therefore no sign that it's stable. In the other limit, if its carbon can also become graphite with no barrier, which may be too easy, the precursor alone first goes on depositing at 500 °C in rev-vdW-DF2. Only bare C atoms and chains become graphite, so any other fragments can jam the face, and delay that by over 100 K. Near or below the simulated amounts of N*, DFT's layers rebuild the face or react, so their saturation is unsure, and a real face may go on reacting.", "rev-vdW-DF2": 773.0, "r²SCAN+rVV10": 523.0, "optB88-vdW": 798.0}]}, {"quantity": "the width of the film's window of self-limited growth up to 400 °C, in K (25 for each temperature in it)", "methods_and_checks": ["Our own mean-field simulations of thermal ALD on one face of the film, every 25 °C from 50 to 650 °C, with rate constants from plane-wave DFT: rev-vdW-DF2's structures and vibrations, and each functional's single points. Doses are 10 Pa of the precursor for 2 s and 100 Pa of each co-reactant for 10 s. optB88-vdW is close kin to rev-vdW-DF2, and RPBE has no dispersion, which can give a molecule a false barrier to landing. The model has only the film's own surface and buries free carbon only where a quantity says so, so it can miss the decomposition that ends a real window. It assumes that by-products never return, so that an uphill cycle can run, that a dose of Si or B limits itself, and that just one layer of a compound film can react in a cycle, and mixes freely. It also assumes that H and a co-reactant's own species don't crowd the precursor's, though in DFT's layers they do. Many windows rest on that, so a note gives rev-vdW-DF2's value with shared crowding where it differs. Each cycle has its own list of steps, whose choice can change a carbon-bearing precursor's growth hundreds of times, and decide whether there is any. A full layer can jam, since a step's products need their whole size in it, which can give a false lack of growth. Growth can be very sensitive to those sizes: making one residue 7% smaller cut one cycle's a hundredfold, and giving fragments that differ only in H their own sizes, in place of one, moved some onsets by over 200 K, in several functionals alike. Growth counts as the film's where it's near its composition, the precursor doesn't go on depositing with its residues, and no one foreign solid stays favoured, with over one atom a nm² of its foreign elements on the face, through all the doses (in unlimited growth, the precursor's) of the last cycle, or of most of the last ones where they swing. One usually is after some dose, so a real film may be impure. Growth doesn't count as self-limited where a longer dose of the precursor, or of a co-reactant with Al or Zn, was found to raise the deposit steeply, to several layers. All four functionals put every checked deposition from a halide, a carbonyl or RuO4 too far uphill, by about half of its enthalpy's mean size, so a lack of growth, or etching, may be false even where they agree. This model missed our pass mark against published processes (70% of each outcome right, and temperatures within 50 K, better than guessing their median and 75% in order). So did an earlier version, whose cases guided its changes. It ran at its own doses, on flat faces, and is fitted to no case, but wasn't built blind to any. Growth counted, self-limited or not, at any temperature that the paper tried, unless one foreign solid stayed favoured. The figures are rev-vdW-DF2's. Its new cases are too few for a pass. Of 6 processes that grew the metal, it grew it in 3, but all of those are just old cases with one more dose. In 6 that grew an oxide or a nitride, it grew no metal, but nothing else either. For 7 precursors, its temperatures of decomposition were a mean 219 K from the published ones (42% of the absolute temperature; +162 K with its sign), or 120 K (23%; +40 K) if their carbon can become graphite, against 85 K for guessing their median. Many of the published ones are only upper bounds, and one is disputed. On the old cases, which are no test of the changes, it grew the metal in 19 of the 24 that did (RPBE in 4, and rev-vdW-DF2 in 2 if every adsorbate crowds every other), and wrongly in 3 of the 11 that didn't. It was off by 78 K (16%; +58 K) in 18 lowest reported temperatures of growth, against 47 K for guessing, and by 267 K (50%; +255 K) in 8 of decomposition, or 126 K (24%; +37 K) with graphite, against 86 K. Temperatures outside 50 to 650 °C count as those ends, and without graphite 9 of the 15 precursors didn't decompose below 650 °C. Most of the processes that grew the metal burn the ligands of Ru, Rh or Ir, and none confirms the model's growth from a chloride, or of a silicide or an aluminide. The model also missed our pass mark on published processes for Co, Cu, Ni, Pt, W and four nitrides, with no silicide or aluminide among them. They were listed beforehand, but the model was then changed after runs on closely related cycles, and a few weren't calculated. In rev-vdW-DF2 it grew the metal in 13 of 15 that did (7 if every adsorbate crowds every other, and 4 in RPBE), though two of those were only a Cu precursor's own decomposition. The count stayed at 13 until more of nitrogen's steps were added, which made it 14, but that came after these results had been seen, so the gain is no test. It grew the metal in just 2 of 12 more that had been set aside as poorer tests. It grew a conducting nitride in 2 of 10 that did, and only from 450 °C. Of 28 that gave an oxide, another nitride or nothing, it wrongly grew the conductor in 11 (4 with that crowding), and nothing in 14. With O₂ or O₃ as the only co-reactant, all 12 processes of Co, Cu, Ni and W really gave oxides, but it gave the metal in 7. It was off by a mean 122 K (23% of the absolute temperature; +89 K with its sign) in 11 lowest reported temperatures of growth, most of all on the nitrides, against 79 K for guessing their median. In 11 temperatures of decomposition, many only bounds and none on Cu or Ni, it was off by 264 K (51%; +264 K), or 135 K (26%; +84 K) with graphite, against 66 K. Those figures count as 650 °C the 2 that didn't grow below that, and the 7 that didn't decompose (1 with graphite)."], "members": [{"member": "Mo₃Si(110)", "note": "Any metal from the precursor by itself grows at this compound face's rates, though it would soon cover the face, so such growth may be false. The precursor's carbon has no sink in the model's main runs, so any that stays shuts the face, and limits the growth by assumption. A lack of deposition by the precursor alone, or a window's upper end, is therefore no sign that it's stable. In the other limit, if its carbon can also become graphite with no barrier, which may be too easy, the precursor alone first goes on depositing at 250 °C in rev-vdW-DF2. Only bare C atoms and chains become graphite, so any other fragments can jam the face, and delay that by over 100 K. Near or below the simulated amounts of N*, DFT's layers rebuild the face or react, so their saturation is unsure, and a real face may go on reacting.", "rev-vdW-DF2": 0.0, "r²SCAN+rVV10": 0.0, "optB88-vdW": 0.0, "RPBE": 0.0}, {"member": "Mo₅Si₃(110)", "note": "Any metal from the precursor by itself grows at this compound face's rates, though it would soon cover the face, so such growth may be false. The precursor's carbon has no sink in the model's main runs, so any that stays shuts the face, and limits the growth by assumption. A lack of deposition by the precursor alone, or a window's upper end, is therefore no sign that it's stable. In the other limit, if its carbon can also become graphite with no barrier, which may be too easy, the precursor alone first goes on depositing at 475 °C in rev-vdW-DF2. Only bare C atoms and chains become graphite, so any other fragments can jam the face, and delay that by over 100 K. Near or below the simulated amounts of N*, DFT's layers rebuild the face or react, so their saturation is unsure, and a real face may go on reacting.", "rev-vdW-DF2": 0.0, "r²SCAN+rVV10": 0.0, "optB88-vdW": 0.0, "RPBE": 0.0}, {"member": "hexagonal MoSi₂(10-11)", "note": "Any metal from the precursor by itself grows at this compound face's rates, though it would soon cover the face, so such growth may be false. The precursor's carbon has no sink in the model's main runs, so any that stays shuts the face, and limits the growth by assumption. A lack of deposition by the precursor alone, or a window's upper end, is therefore no sign that it's stable. In the other limit, if its carbon can also become graphite with no barrier, which may be too easy, the precursor alone first goes on depositing at 550 °C in rev-vdW-DF2. Only bare C atoms and chains become graphite, so any other fragments can jam the face, and delay that by over 100 K. Near or below the simulated amounts of N*, DFT's layers rebuild the face or react, so their saturation is unsure, and a real face may go on reacting.", "rev-vdW-DF2": 0.0, "r²SCAN+rVV10": 0.0, "optB88-vdW": 0.0, "RPBE": 0.0}, {"member": "tetragonal MoSi₂(110)", "note": "Any metal from the precursor by itself grows at this compound face's rates, though it would soon cover the face, so such growth may be false. The precursor's carbon has no sink in the model's main runs, so any that stays shuts the face, and limits the growth by assumption. A lack of deposition by the precursor alone, or a window's upper end, is therefore no sign that it's stable. In the other limit, if its carbon can also become graphite with no barrier, which may be too easy, the precursor alone first goes on depositing at 400 °C in rev-vdW-DF2. Only bare C atoms and chains become graphite, so any other fragments can jam the face, and delay that by over 100 K. Up to 400 °C the film is etched as MoCl4 in only some functionals (400 °C in RPBE), so that may be their error. Near or below the simulated amounts of N*, DFT's layers rebuild the face or react, so their saturation is unsure, and a real face may go on reacting.", "rev-vdW-DF2": 0.0, "r²SCAN+rVV10": 0.0, "optB88-vdW": 0.0, "RPBE": 0.0}, {"member": "tetragonal MoSi₂(112)", "note": "Any metal from the precursor by itself grows at this compound face's rates, though it would soon cover the face, so such growth may be false. The precursor's carbon has no sink in the model's main runs, so any that stays shuts the face, and limits the growth by assumption. A lack of deposition by the precursor alone, or a window's upper end, is therefore no sign that it's stable. In the other limit, if its carbon can also become graphite with no barrier, which may be too easy, the precursor alone first goes on depositing at 500 °C in rev-vdW-DF2. Only bare C atoms and chains become graphite, so any other fragments can jam the face, and delay that by over 100 K. Near or below the simulated amounts of N*, DFT's layers rebuild the face or react, so their saturation is unsure, and a real face may go on reacting.", "rev-vdW-DF2": 0.0, "r²SCAN+rVV10": 0.0, "optB88-vdW": 0.0, "RPBE": 0.0}], "agreement": {"margin": 25.0, "all methods but RPBE": {"on_each_member's_sign": {"agree": 0, "disagree": 0, "too_close_to_tell": 5}, "on_each_pair's_order": {"agree": 0, "disagree": 0, "too_close_to_tell": 10}}, "all methods": {"on_each_member's_sign": {"agree": 0, "disagree": 0, "too_close_to_tell": 5}, "on_each_pair's_order": {"agree": 0, "disagree": 0, "too_close_to_tell": 10}}, "r²SCAN+rVV10 against rev-vdW-DF2": {"on_each_member's_sign": {"agree": 0, "disagree": 0, "too_close_to_tell": 5}, "on_each_pair's_order": {"agree": 0, "disagree": 0, "too_close_to_tell": 10}, "mean_difference": 0.0, "mean_absolute_difference_as_percent_of_the_mean_size": null, "mean_absolute_difference_in_changes_between_members_as_percent_of_their_mean_size": null}, "optB88-vdW against rev-vdW-DF2": {"on_each_member's_sign": {"agree": 0, "disagree": 0, "too_close_to_tell": 5}, "on_each_pair's_order": {"agree": 0, "disagree": 0, "too_close_to_tell": 10}, "mean_difference": 0.0, "mean_absolute_difference_as_percent_of_the_mean_size": null, "mean_absolute_difference_in_changes_between_members_as_percent_of_their_mean_size": null}, "RPBE against rev-vdW-DF2": {"on_each_member's_sign": {"agree": 0, "disagree": 0, "too_close_to_tell": 5}, "on_each_pair's_order": {"agree": 0, "disagree": 0, "too_close_to_tell": 10}, "mean_difference": 0.0, "mean_absolute_difference_as_percent_of_the_mean_size": null, "mean_absolute_difference_in_changes_between_members_as_percent_of_their_mean_size": null}}}]}